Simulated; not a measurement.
{"formula": "Ti3Ir3Ge2Si", "space_group": "P-62m", "property": "plasma frequency and Fermi velocity", "method": {"name": "r²SCAN", "program": "The DFT code and BoltzTraP2 26.3.1", "known_error": "In our tests on 28 metals, its plasma frequencies missed the measured ones by 13% in the median and were mostly too high, most of all in the magnets Fe and FeSn, at 1.7 and 2.6 times the measured."}, "notes": ["BoltzTraP2 interpolated the bands from 144 irreducible k-points. The sums over the Fermi surface are at 300 K, without spin–orbit coupling. The plasma frequency is Drude's, unscreened. All electrons are taken to have one mean free path λ, which isn't calculated. Correlations that make electrons heavier are left out."], "structure": {"cell": {"a": 6.399, "c": 3.775}, "sites": [["Ti", "3f", 0.4199, 0, 0], ["Ir", "3g", 0.7542, 0, 0.5], ["Ge", "2d", "1/3", "2/3", 0.5], ["Si", "1a", 0, 0, 0]], "relaxed_in": "r²SCAN", "starting_structure": "a guess, made by putting other elements into another crystal's structure, and relaxing or resizing it with learned potentials"}, "values": {"plasma_frequency_eV": 2.4, "rms_fermi_velocity_1e5_m_per_s": 1.86, "resistivity_times_mean_free_path_1e-16_ohm_m2": 18.1, "lowest_plasma_frequency_eV": 1.75, "highest_plasma_frequency_eV": 3.34, "resistivity_times_mean_free_path_along_best_axis_1e-16_ohm_m2": 10.2, "resistivity_times_mean_free_path_along_worst_axis_1e-16_ohm_m2": 29.3}, "ground_state": {"method": "r²SCAN", "program": "dft", "energy_above_hull_meV_per_atom": 0, "magnetic_order": "none"}, "notes_on_the_results": {"notes": ["The plasma frequency is 1.75 eV in the ab plane and 3.34 along c, with a root mean square of 2.40. On their own k-mesh, these sums have 0.94 states per eV and atom at the Fermi level.", "The resistivity times λ is 29.3 × 10⁻¹⁶ Ω m² in the ab plane and 10.2 along c, with a harmonic mean of 18.1."]}, "run_times": {"this_property": ["r²SCAN single point with band energies, 2 runs (9 atoms, 396 k-points): 20 s (bands at 70 k-points) and 27 s (bands at 144 k-points) on 4 vCPUs (AMD EPYC).", "r²SCAN single point with band energies (9 atoms, 396 k-points, bands at 320 k-points): 17 s on 16 vCPUs (AMD EPYC).", "BoltzTraP2, band interpolation and Boltzmann transport, 2 runs (9 atoms, 7 bands): 6 s (144 irreducible k-points) and 7 s (70 irreducible k-points) on 4 vCPUs (Intel Xeon).", "Together these used 8.5 vCPU-minutes."]}}